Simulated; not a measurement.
{"formula": "LiAuCm4O8", "space_group": "Cmmm", "property": "effective masses", "method": {"name": "r²SCAN without spin–orbit coupling or phonons, as the bare bands' conductivity masses, averaged over each edge's carriers at 300 K", "program": "The DFT code and BoltzTraP2 26.3.1", "known_error": "We have no test on magnets or on f bands, whose masses depend strongly on the functional."}, "notes": ["A carrier's mass is the harmonic mean over directions.", "The distance to the next band is the least at one k-point, among the states within 0.1 eV of the edge.", "The moments are held in their order, which a real crystal may have lost at 300 K. Another order, even of nearly the same energy, can halve or double a heavy mass.", "Values are capped at 50 mₑ. A heavier mass is only rough, and the interpolation's noise can make it far too light.", "In reality an actinide's 5f bands are much changed by spin–orbit coupling and by correlation, which are left out, so the figures for any edge that is made of them are only a rough guide.", "Coordinates of k are in the reciprocal axes of the conventional cell.", "The remaining notes are on the crystal's structure and ground state.", "Nearly all the compounds of Cm from which the hull is built are copies of like elements' compounds, so a missing competing phase is likelier than usual.", "The gap in r²SCAN is typically 20 to 30% too narrow, by our tests.", "With spin–orbit coupling a gap in r²SCAN is usually too narrow, so it needn't be nearer the real one than the gap without.", "r²SCAN can choose the wrong magnetic order, or give one to a crystal that really has none."], "caution": "Some of these results are doubtful; see the notes after them.", "values": {"electron_mass_mₑ": 1.4, "electron_masses_by_direction_mₑ": {"along a": 0.94, "along c": 0.94, "along b": "over 50"}, "electron_density_of_states_mass_mₑ": 3.4, "effective_density_of_conduction_states_at_300_K_per_cm3": 1.6e+20, "conduction_bottom_at": "near k = (0.5, 0, 0.5)", "distance_to_the_next_conduction_band_of_its_spin_eV": 2.06, "hole_mass_mₑ": 2.7, "hole_masses_by_direction_mₑ": {"along a": 1.8, "along c": 1.8, "along b": "over 50"}, "hole_density_of_states_mass_mₑ": 5.3, "effective_density_of_valence_states_at_300_K_per_cm3": 3e+20, "valence_top_at": "zone-boundary point k = (0, 1, 0)", "distance_to_the_next_valence_band_of_its_spin_eV": 0.39}, "structure": {"cell": {"a": 5.638, "b": 12.073, "c": 5.638}, "sites": [["Li", "2a", 0, 0, 0], ["Au", "2c", 0.5, 0, 0.5], ["Cm", "4i", 0, 0.3502, 0], ["Cm", "4j", 0, 0.1503, 0.5], ["O", "8m", 0.25, 0.25, 0.2494], ["O", "8o", 0.2493, 0, 0.2495]], "relaxed_in": "r²SCAN", "starting_structure": "a guess, made by putting other elements into another crystal's structure, with its cell estimated from like compounds, by learned potentials and a fit to DFT's volumes"}, "ground_state": {"method": "r²SCAN", "program": "dft", "energy_above_hull_meV_per_atom": 10, "magnetic_order": "antiferromagnetic"}, "notes_on_the_results": {"notes": ["Electrons, whose edge lies at a point near k = (0.5, 0, 0.5): 0.94 mₑ along a, 0.94 along c and 2100 along b, with a harmonic mean of 1.41. Their density-of-states mass, with all bands and valleys, is 3.42 mₑ. At the edge's own wavevector, the next band of its spin lies 2.19 eV higher. Among the states within 0.1 eV of the edge, that vertical distance falls to about 2.06 eV.", "Holes, whose edge lies at the zone-boundary point k = (0, 1, 0): 1.82 mₑ along a, 1.83 along c and 380 along b, with a harmonic mean of 2.73. Their density-of-states mass, with all bands and valleys, is 5.29 mₑ. At the edge's own wavevector, the next band of its spin lies 0.58 eV lower. Among the states within 0.1 eV of the edge, that vertical distance falls to about 0.39 eV.", "HSE06 puts the conduction bottom at zone-boundary point k = (0.5, 0.5, 0.5), so the electrons' masses may differ from these.", "The gap of these bands, 1.19 eV, is well under HSE06's, 2.67, so their edges may be other states than the real ones, or have other shapes."]}, "run_times": {"this_property": ["r²SCAN single point with band energies, 6 runs (14 atoms, 200 k-points, spin-polarised): from 29 s (bands at 62 k-points) to 1.9 min (bands at 320 k-points) on 16 vCPUs, summing to 6.7 min.", "BoltzTraP2, band interpolation and Boltzmann transport (14 atoms, 6 bands, 561 irreducible k-points): 6 s on 4 vCPUs (AMD EPYC).", "Together these used 1.8 vCPU-hours."]}}